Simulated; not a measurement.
{"property": "how strain changes a point defect's energies", "host": "rock-salt MgO", "formula": "MgO", "defect": "Sc on a site of Mg", "symbol": "Sc_Mg", "method": "Plane-wave PAW DFT, in a supercell of 160 sites with one k-point away from Γ, Gaussian smearing of 0.01 eV and no symmetry, at 0 K and without vibrations, dispersion or spin–orbit coupling. Each charge starts from its own lowest site, structure and spin, which a search of many sites, rebonded shapes and random moves had found in r²SCAN and HSE06, without strain and with an older build. HSE06 relaxed the atoms to 0.005 eV/Å without strain, and to 0.01 at each strain of the series. DD-r²SCAN and r²SCAN each moved the atoms again, without strain. Each method has its own lattice and elastic constants, and its cutoff's middle is 510 eV in HSE06, 570 eV in DD-r²SCAN and 570 eV in r²SCAN. DD-r²SCAN is a dielectric-dependent global hybrid on r²SCAN, whose 33.3% of exact exchange is the inverse of r²SCAN's optical permittivity. G₀W₀ gives only the slope of the host's gap, on r²SCAN's orbitals and lattice and among 6×6×6 k-points. Each relaxed cell was searched for lower electronic states, with an open shell's net spin held. A strained one starts from the unstrained structure and magnetic order, so another form may come lower under strain. Dipoles come from the stress less the perfect supercell's, averaged over the defect's own symmetry. Charged formation energies have Kumagai and Oba's correction, with r²SCAN's static permittivity and its slope in the strain. Their dipoles take the band edge's own slope, in place of the program's estimated offset.", "known_error": "Against measurements, and as a share of their mean size, HSE06 missed the volumes of 12 dopants in Si, Ge, GaAs and diamond by 20% on average, the pressure shifts of 16 levels in Si, Ge, GaAs and InP by 19%, and the traceless dipoles of 6 defects in Si and diamond by 26%, with every clear sign right. Most of those levels' shifts are largely the band's own. No other host was checked, and so no oxide or nitride.", "definitions": "Strain and stress are positive in tension. The conventional cell's a lies along x and its b in the plane of x and y, and tensors are listed as xx, yy, zz, yz, xz and xy. The elastic dipole is minus the formation energy's slope in the strain, with the atoms' chemical potentials fixed. The relaxation volume is that energy's slope in the pressure, where 1 Å³ is 6.24 meV/GPa. It's the crystal's change of volume at a fixed number of sites. An atom's listed neighbours are only its nearest, and may leave out bonds that are over about a tenth longer. A charged defect's values depend on where its electrons go, and have the Fermi level tied to the valence band's top unless they name the conduction band. Where a strain splits either edge, dipoles and slopes take its mean, while the series takes the highest valence state and the lowest conduction one. Under biaxial strain the crystal is a film on the named plane with a free face, and under uniaxial stress a bar along the named direction with free sides, both by linear elasticity. Slopes are for the printed orientation under each equivalent plane or direction. The series takes at each sign the one that lowers the energy most, as if the defect could turn. Each charge is oriented and turned by itself, so the difference of two charges' printed slopes needn't be a level's.", "notes": ["All the methods share a supercell and k-point that needn't have the host's symmetry. Where an unpaired electron has nearly equal orbitals to choose from, that can pick one or turn the dipole."], "host_crystal": {"space_group": "Fm-3m", "a_b_c_Å": {"HSE06": [4.202, 4.202, 4.202], "DD-r²SCAN": [4.166, 4.166, 4.166], "r²SCAN": [4.204, 4.204, 4.204]}, "volume_per_atom_Å3": {"HSE06": 9.27, "DD-r²SCAN": 9.04, "r²SCAN": 9.29}, "bulk_modulus_GPa": {"HSE06": 167, "DD-r²SCAN": 181, "r²SCAN": 167}, "elastic_constants_in_HSE06_GPa": {"C11": 306, "C12": 97, "C44": 155}, "band_gap_eV": {"HSE06": 6.55, "DD-r²SCAN": 8.94, "r²SCAN": 5.69}, "gap_under_pressure_meV_per_GPa": {"HSE06": 64.5, "DD-r²SCAN": 64.7, "r²SCAN": 61.2, "G₀W₀": 73.0}, "dipole_to_add_per_unit_charge_for_the_conduction_band_in_HSE06_eV": [10.8, 10.8, 10.8, 0.0, 0.0, 0.0]}, "states": [{"charge": 1, "net_spin_μB": 0, "structure_in_HSE06": {"point_group_within_0.1_Å": "m-3m", "in_words": "One Sc has 6 O at 2.09 Å and 12 Mg at 3.02 Å, and lies on a site of Mg, which in the perfect crystal has 6 neighbours at a mean 2.10 Å.", "nearest_atoms_Å": ["Sc 0.00 0.00 0.00", "O 0.00 0.00 2.09", "O -2.09 0.00 0.00", "O 0.00 2.09 0.00", "O 0.00 0.00 -2.09", "O 2.09 0.00 0.00", "O 0.00 -2.09 0.00", "Mg -2.14 2.14 0.00", "Mg -2.14 -2.14 0.00", "Mg -2.14 0.00 2.14", "Mg 0.00 2.14 -2.14", "Mg 0.00 2.14 2.14", "Mg -2.14 0.00 -2.14", "Mg 0.00 -2.14 -2.14", "Mg 2.14 0.00 -2.14", "Mg 2.14 2.14 0.00", "Mg 0.00 -2.14 2.14", "Mg 2.14 0.00 2.14", "Mg 2.14 -2.14 0.00"]}, "Bader_charges_and_volumes_in_HSE06": "Sc +2.09 e and 7.8 Å³; the perfect host's Mg +1.74 e and 4.5 Å³; the perfect host's O -1.74 e and 14.1 Å³", "elastic_dipole_eV": {"HSE06": [4.6, 4.6, 4.6, 0.0, 0.0, 0.0], "DD-r²SCAN": [5.3, 5.3, 5.3, 0.0, 0.0, 0.0], "r²SCAN": [4.9, 4.9, 4.9, 0.0, 0.0, 0.0]}, "relaxation_volume_Å3": {"HSE06": 4.4, "DD-r²SCAN": 4.7, "r²SCAN": 4.7}, "relaxation_volume_with_the_Fermi_level_at_the_conduction_band_Å3": {"HSE06": 14.8, "DD-r²SCAN": 15.0, "r²SCAN": 14.5}, "slopes_of_the_formation_energy": {"meV_per_%_of_biaxial_strain": {"(0 0 1), (0 1 0), (1 0 0)": {"HSE06": -63, "DD-r²SCAN": -74, "r²SCAN": -67}}, "meV_per_%_of_strain_under_uniaxial_stress": {"[1 1 0], [1 -1 0], [1 0 -1], [0 1 1], [1 0 1], [0 1 -1]": {"HSE06": -30, "DD-r²SCAN": -35, "r²SCAN": -32}}}}, {"charge": 0, "net_spin_μB": 1, "structure_in_HSE06": {"point_group_within_0.04_Å": "4/mmm", "in_words": "One Sc has 6 O at 2.13 to 2.21 Å and 12 Mg at 2.98 to 3.00 Å, and lies on a site of Mg, which in the perfect crystal has 6 neighbours at a mean 2.10 Å. The largest moments, in μB, are 0.71 on Sc.", "nearest_atoms_Å": ["Sc 0.00 0.00 0.00", "O 0.00 2.13 0.00", "O 0.00 -2.13 0.00", "O -2.21 0.00 0.00", "O 0.00 0.00 2.21", "O 0.00 0.00 -2.21", "O 2.21 0.00 0.00", "Mg -2.11 0.00 2.11", "Mg 2.11 0.00 -2.11", "Mg -2.11 0.00 -2.11", "Mg 2.11 0.00 2.11", "Mg 0.00 2.11 2.13", "Mg -2.13 2.11 0.00", "Mg 2.13 -2.11 0.00", "Mg 0.00 2.11 -2.13", "Mg -2.13 -2.11 0.00", "Mg 2.13 2.11 0.00", "Mg 0.00 -2.11 2.13", "Mg 0.00 -2.11 -2.13"]}, "Bader_charges_and_volumes_in_HSE06": "Sc +1.55 e and 9.5 Å³", "elastic_dipole_eV": {"HSE06": [7.5, 4.8, 7.5, 0.0, 0.0, 0.0], "DD-r²SCAN": [8.4, 5.6, 8.4, 0.0, 0.0, 0.0], "r²SCAN": [7.6, 4.7, 7.6, 0.0, 0.0, 0.0]}, "relaxation_volume_Å3": {"HSE06": 6.3, "DD-r²SCAN": 6.6, "r²SCAN": 6.4}, "slopes_of_the_formation_energy": {"meV_per_%_of_biaxial_strain": {"(0 0 1), (1 0 0)": {"HSE06": -75, "DD-r²SCAN": -89, "r²SCAN": -77}, "(0 1 0)": {"HSE06": -120, "DD-r²SCAN": -134, "r²SCAN": -123}}, "meV_per_%_of_strain_under_uniaxial_stress": {"[1 1 0], [1 -1 0], [0 1 1], [0 1 -1]": {"HSE06": -36, "DD-r²SCAN": -42, "r²SCAN": -36}, "[1 0 -1], [1 0 1]": {"HSE06": -57, "DD-r²SCAN": -63, "r²SCAN": -59}}}}], "levels": [{"transition": "(+1/0)", "above_the_valence_band_eV": {"HSE06": 6.27, "DD-r²SCAN": 7.39, "r²SCAN": 5.55}, "growth_of_its_distance_from_the_valence_band_meV_per_GPa": {"HSE06": 12, "DD-r²SCAN": 12, "r²SCAN": 11}, "growth_of_its_distance_from_the_conduction_band_meV_per_GPa": {"HSE06": 53, "DD-r²SCAN": 53, "r²SCAN": 50}}], "agreement_of_the_methods": "Each of the defect's volumes and slopes has 3 methods. Of the 11 that aren't close to zero, they agree on every sign, and their range is a median 10% of the largest size. They agree on the order of the charges' volumes.", "series_in_HSE06": {"hydrostatic_pressure": {"volume_change_%": [-1.5, 0.0, 1.5], "pressure_GPa": [2.59, 0.0, -2.42], "band_gap_eV": [6.718, 6.554, 6.395], "charge_+1": {"change_in_formation_energy_meV": [72, 0, -67], "the_same_at_the_conduction_band_meV": [235, 0, -227], "mean_distance_from_Sc_to_its_6_nearest_O_Å": [2.084, 2.092, 2.099]}, "charge_0": {"change_in_formation_energy_meV": [101, 0, -97], "mean_distance_from_Sc_to_its_6_nearest_O_Å": [2.171, 2.182, 2.192]}, "(+1/0)_above_the_valence_band_eV": [6.295, 6.265, 6.235]}, "biaxial_strain_on_(0 0 1)_unless_another_is_named": {"strain_%": [-2.0, -1.0, 0.0, 1.0, 2.0], "stress_GPa": [-7.76, -3.63, 0.0, 3.2, 6.02], "volume_change_per_unit_strain": 1.36, "band_gap_eV": [6.792, 6.671, 6.554, 6.392, 6.232], "rise_of_the_valence_top_beyond_its_mean_slope_meV": [51, 29, 0, 15, 28], "charge_+1": {"change_in_formation_energy_meV": [194, 96, 0, -44, -83], "the_same_at_the_conduction_band_meV": [432, 212, 0, -206, -405], "mean_distance_from_Sc_to_its_6_nearest_O_Å": [2.077, 2.085, 2.092, 2.099, 2.105]}, "charge_0": {"plane": ["(0 0 1)", "(0 0 1)", null, "(0 1 0)", "(0 1 0)"], "change_in_formation_energy_meV": [176, 81, 0, -114, -217], "mean_distance_from_Sc_to_its_6_nearest_O_Å": [2.164, 2.173, 2.182, 2.192, 2.202]}, "(+1/0)_above_the_valence_band_eV": [6.246, 6.251, 6.265, 6.195, 6.131]}, "uniaxial_stress_along_[1 1 0]_unless_another_is_named": {"strain_%": [-1.0, 0.0, 1.0], "stress_GPa": [-3.36, 0.0, 3.15], "volume_change_per_unit_strain": 0.65, "band_gap_eV": [6.59, 6.554, 6.438], "rise_of_the_valence_top_beyond_its_mean_slope_meV": [33, 0, 45], "charge_+1": {"change_in_formation_energy_meV": [64, 0, 16], "the_same_at_the_conduction_band_meV": [99, 0, -100], "mean_distance_from_Sc_to_its_6_nearest_O_Å": [2.088, 2.092, 2.095]}, "charge_0": {"direction": ["[1 1 0]", null, "[1 0 -1]"], "change_in_formation_energy_meV": [36, 0, -59], "mean_distance_from_Sc_to_its_6_nearest_O_Å": [2.177, 2.182, 2.186]}, "(+1/0)_above_the_valence_band_eV": [6.238, 6.265, 6.19]}}, "run_times": ["HSE06 relaxation and search for lower states of the perfect supercell, in the DFT code (160 atoms): 27 s on one H100.", "HSE06 relaxation and search for lower states, in the DFT code, 2 runs (160 atoms): 25 to 58 s each on one H100.", "HSE06 relaxations and searches for lower states under strain of the perfect supercell, in the DFT code (160 atoms): 40 s on one H100.", "HSE06 relaxations and searches for lower states under strain of the perfect supercell, in the DFT code, 4 runs (160 atoms): 38 to 82 s each on one H200.", "HSE06 relaxations and searches for lower states under strain, in the DFT code, 2 runs (160 atoms): 148 to 233 s each on one H100.", "DD-r²SCAN relaxation and search for lower states of the perfect supercell, in the DFT code (160 atoms): 33 s on one H200.", "DD-r²SCAN relaxation and search for lower states, in the DFT code, 2 runs (160 atoms): 42 to 58 s each on one H100.", "r²SCAN relaxation and search for lower states of the perfect supercell, in the DFT code (160 atoms): 104 s on 8 vCPUs (AMD EPYC).", "r²SCAN relaxation and search for lower states, in the DFT code, 2 runs (160 atoms): 378 to 505 s each on 8 vCPUs (AMD EPYC, Intel Xeon)."]}